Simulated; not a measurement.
{"formula": "NaAsTeO5", "space_group": "P-1", "property": "band gap", "method": {"name": "HSE06, without phonons or spin–orbit coupling, but for the values that name the coupling", "program": "dft", "known_error": "In our tests on crystals other than halides to which it gave 4 to 6 eV, HSE06 missed 14 measured band gaps by 0.4 eV on average, nearly always too narrow, and 28 edges of absorption by as much, either way."}, "notes": ["The change that spin–orbit coupling makes to the gap is from HSE06 made self-consistent with it.", "Coordinates of k are in the reciprocal axes of the conventional cell."], "values": {"band_gap_eV": 4.64, "gap_type": "indirect, but nearly direct", "valence_top_at": "zone-boundary point k = (−0.5, 0.5, 0.5)", "conduction_bottom_at": "zone-boundary point k = (0.5, −0.5, 0)", "least_direct_gap_eV": 4.65, "least_direct_gap_at": "zone-boundary point k = (0.5, −0.5, 0)", "band_gap_with_spin_orbit_eV": 4.59, "least_direct_gap_with_spin_orbit_eV": 4.62}, "structure": {"cell": {"a": 5.858, "b": 6.69, "c": 7.114, "alpha": 100.61, "beta": 108.24, "gamma": 111.82}, "sites": [["Na", "2i", 0.1716, 0.3708, 0.1419], ["As", "2i", 0.1764, 0.3618, 0.6823], ["Te", "2i", 0.3982, 0.957, 0.7562], ["O", "2i", 0.0305, 0.2049, 0.4191], ["O", "2i", 0.0479, 0.6562, 0.2206], ["O", "2i", 0.2617, 0.9158, 0.9666], ["O", "2i", 0.3909, 0.6295, 0.7033], ["O", "2i", 0.4053, 0.2788, 0.8139]], "relaxed_in": "r²SCAN", "starting_structure": "a guess, made by putting other elements into another crystal's structure, and relaxing or resizing it with learned potentials"}, "ground_state": {"method": "r²SCAN", "program": "dft", "energy_above_hull_meV_per_atom": 0, "band_gap_eV": 3.82, "band_gap_with_spin_orbit_eV": 3.78, "magnetic_order": "none"}, "run_times": {"this_property": ["HSE06 single point with band energies, 2 runs (16 atoms): 11 s (3×3×3 k-mesh, bands at 2 k-points) and 23 s (36 k-points, bands at 6 k-points) on 16 vCPUs.", "HSE06+SOC single point with band energies (16 atoms, 3×3×3 k-mesh, bands at 2 k-points): 84 s on 16 vCPUs (AMD EPYC).", "Together these used 31 vCPU-minutes."]}}